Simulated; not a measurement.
{"formula": "CrRh4Zn3", "space_group": "P4/mmm", "property": "Bader charges", "method": {"name": "r²SCAN, with Bader's analysis of the density", "program": "our DFT code", "known_error": "In our tests on over 100 crystals, our DFT code's and VASP's mean charges of an element differed by 0.01 e in the median, and by about 0.3 e at most, in perchlorates, where our DFT code's match a calculation with all the electrons."}, "notes": ["A Bader charge is not an oxidation state: in a salt it's usually smaller, and in an alloy it also counts how the atoms share the space.", "Our own script averages the atoms' charges, and gives any maximum of the density on a bond between two like atoms of a non-metal or metalloid to those atoms.", "Electrons between the atoms, as in an electride, count as an atom's unless the density has a maximum there.", "The remaining notes are on the crystal's structure and ground state.", "r²SCAN can give a metal moments that are too large, or that the real one lacks, and can choose the wrong order."], "structure": {"cell": {"a": 4.215, "c": 5.998}, "sites": [["Cr", "1a", 0, 0, 0], ["Rh", "4i", 0, 0.5, 0.2488], ["Zn", "1b", 0, 0, 0.5], ["Zn", "1c", 0.5, 0.5, 0], ["Zn", "1d", 0.5, 0.5, 0.5]], "relaxed_in": "r²SCAN", "starting_structure": "a guess, made by putting other elements into another crystal's structure, and relaxing or resizing it with learned potentials"}, "values": {"mean_charges_e": {"Cr": 1.02, "Rh": -0.58, "Zn": 0.43}, "mean_basin_volumes_Å3": {"Cr": 9.7, "Rh": 16.4, "Zn": 10.5}}, "ground_state": {"method": "r²SCAN", "program": "our DFT code", "energy_above_hull_meV_per_atom": 0, "magnetic_order": "antiferromagnetic"}, "run_times": {"this_property": ["Our DFT code, r²SCAN single point with Bader charges (16 atoms, 432 k-points, spin-polarised): 38 s on 16 vCPUs (AMD EPYC)."]}}